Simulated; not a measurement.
{"formula": "SrCuAl2", "space_group": "Cmcm", "property": "orbital make-up of the electronic states", "method": {"name": "r²SCAN, with Löwdin's projections of the states", "program": "our DFT code", "known_error": "In our tests on 61 crystals, our DFT code and VASP agreed within 0.05 eV on a centre and 1 point on a share nine times in ten, but another choice of orbitals often changes a share by 10 to 60% of itself, and typically moves a centre by 0.1 eV, or by 0.3 for an early metal's d and 0.7 for a metal's p."}, "notes": ["Our DFT code projects the states on free atoms' orbitals, made orthogonal by Löwdin's method, and our own script averages over energy, so counts and shares are approximate.", "A shell's centre is the mean energy of the middle 80% of its filled states, over all its element's atoms, and its marks are the means around their 10% and 90% points. Its count includes its share of the bonds, so a formally empty shell has one too.", "Energies are from the Fermi level, and states are counted down to −12 eV, or −17 for Al 3p. A shell may have gaps between its marks, so its centre is a mean and needn't be a level. Weight in a distant band can pull a mark far out, and the centre too.", "Densities of states are of both spins, and are converged to about 5%, except beside narrow peaks and in dips. Those at the Fermi level are averaged over about 0.1 eV, so beside a steep edge they take in its tail.", "The rest of the states lies in shells that aren't named, such as most elements' outer s, or in no orbital, as between the atoms. Most metals' empty p shells aren't projected on, so their neighbours' counts and shares take in part of that weight.", "The empty d shell of Sr is projected on for the shares, and not for the counts.", "The d shell of Sr is wide enough to take in part of the neighbours' states, so its weight at the Fermi level can be too high."], "caution": "The crystal's structure or ground state is in some doubt; see the notes after the results.", "structure": {"cell": {"a": 4.118, "b": 11.641, "c": 7.239}, "sites": [["Sr", "4c", 0, 0.0447, 0.25], ["Cu", "4c", 0, 0.7694, 0.25], ["Al", "8f", 0, 0.3187, 0.0641]], "relaxed_in": "r²SCAN", "starting_structure": "a guess, made by putting other elements into a known structure and scaling its cell"}, "values": {"filled_shells": {"Cu 3d": {"electrons_per_atom": 9.7, "centre_eV": -3.73, "lower_mark_eV": -4.4, "upper_mark_eV": -3.0}, "Al 3p": {"electrons_per_atom": 2.7, "centre_eV": -2.6, "lower_mark_eV": -6.3, "upper_mark_eV": -0.5}}, "states_at_the_fermi_level_per_eV_per_atom": 0.4, "mean_states_per_eV_per_atom_in_ranges_from_the_fermi_level": {"−1.5 to 0 eV": 0.47, "−0.3 to 0 eV": 0.43, "0 to 0.3 eV": 0.37, "0 to 1.5 eV": 0.33}, "shares_at_the_fermi_level_percent": {"Al 3p": 48, "Sr 4d": 32, "Cu 3d": 5, "the rest": 15}, "states_at_the_fermi_level_per_eV_per_atom_of_its_element": {"Sr 4d": 0.52, "Cu 3d": 0.078, "Al 3p": 0.39}}, "ground_state": {"method": "r²SCAN", "program": "our DFT code", "energy_above_hull_meV_per_atom": 0, "magnetic_order": "none"}, "notes_on_the_results": {"notes": ["Within 1.5 eV of the Fermi level the density of states, per eV and atom and averaged over about 0.1 eV, is highest (0.56) at −1.05 eV. Within 1.5 eV of the Fermi level it is lowest (0.23) at +0.60 eV.", "The remaining notes are on the crystal's structure and ground state.", "The crystal's relaxation moved far from the starting structure."]}, "run_times": {"this_property": ["Our DFT code, r²SCAN single point with density of states, 2 runs (8 atoms, 405 k-points, 2,601-point k-mesh for the density of states): 17 to 20 s each on 16 vCPUs (AMD EPYC).", "Of these, the runs added for the analysis of the shells (methods run: r²SCAN) used 5.3 vCPU-minutes.", "Of these, the runs added for the analysis of the Fermi level (methods run: r²SCAN) used 4.5 vCPU-minutes.", "A calculation may also rest on runs that weren't added for it."]}}